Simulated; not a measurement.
{"property": "local vibrational modes of a defect", "host": "3C-SiC", "formula": "SiC", "defect": "B on a site of Si paired with a vacancy of C", "symbol": "B_Si–v_C", "charge": "+1", "space_group_of_the_host": "F-43m", "series": ["Local modes of B on a site of Si paired with another defect, in 3C-SiC", "Local modes of B_Si–v_C in 3C-SiC, by charge", "Local modes of B_Si–v_C(+1) across hosts"], "method": "Every value is calculated by DFT, and not measured, in the plane-wave PAW program VASP 6.6.1, and is in the meta-GGA r²SCAN unless it's under another method's name. The cell has 90 sites, on the lattice of r²SCAN in our DFT code, with one mean-value k-point, a cutoff of 500 eV and the PAW files B_GW, C_GW_new and Si. Its charge has a uniform background, and its forces no correction for that. Each run began with a rough one in PBEsol, from neutral atoms, whose mismatch in charge can set off a BRMIX warning there. The form and spin that it starts from were the lowest at this charge in HSE06, in a search of many sites, shapes and spins in our DFT code, on an earlier build, in which this charge is stable for some Fermi levels. That leaves out states whose carrier spreads into the host's bands. Such a search misses a lower form in about 4% of cases. r²SCAN relaxed that start, and moved the light atom (B#1) by ±0.02 Å along three axes. The other force constants began as the perfect supercell's in r²SCAN, with guessed springs for new bonds. Those that a local mode needs were then calculated, by further moves along it, until at least 95% of it lay along calculated moves. That analysis is by our own code. To compare methods, the screened hybrid HSE06 and the GGAs PBEsol and RPBE were each set to relax the defect in that cell, and to move it there along the highest of those modes, up to three (only the highest of a degenerate set), allowing for a small change in their shape. All keep that one lattice. Each method's own would change its values. There is no dispersion term, spin–orbit coupling, temperature or zero-point expansion of the lattice.", "lab_check": "For modes of heavier atoms, r²SCAN passed a check against 45 measured lines in semiconductors, with none in an oxide. It found no mode for one. Its harmonic values of the rest were 2.0% off on average and 9% at worst, and its changes between defects in one host were 8% off, with the right sign in 269 of the 270 that were over 3%. HSE06 was about 2% off, and PBEsol and RPBE 3 to 4% too low. Over both H and heavier atoms, 45 isotope shifts were 4.6% off. Most of the measured lines were read in abstracts, reviews and tables, and no mode in a gap of the host's bands was among them.", "known_error": "In 95 defects in oxides, nitrides and other crystals with wide gaps, a cell of about twice this size changed local modes by 0.5% on average and 2.6% at most, but for one that relaxed otherwise. A 2×2×2 k-mesh changed those of about 120 defects by 0.2% on average and 3% at most. Harder PAW files at 950 eV changed 115 defects' modes by 0.5% on average and 7% at most. Moving every atom changed three defects' by at most 0.2%. A mode near a band's edge can count as local in one cell and not in another, and one can be missed if it's weakly localised, above all in a gap, or if it lies mostly on a displaced neighbour. Under 1,000 cm⁻¹ HSE06's values, which come from its forces, are now and then rough. ", "definitions": "A local mode here lies outside the perfect crystal's phonon bands (over 1% above their top, or in a gap and 2.5% clear of them), and has at least 30% of its kinetic energy on the light atoms and their neighbours. The defect's other atoms may have modes of their own, which are given apart, and only where they were calculated and lie over 2% above the bands. The point group is that of the atoms within about 3 Å of the defect, to 0.05 Å. Modes that it makes degenerate are given as one, at their mean, since the cell's shape and its k-points can split them, and can lower the point group too. Wavenumbers are harmonic unless they're called anharmonic, and are for each element's commonest isotope. Whether a mode shows in infrared absorption or Raman scattering isn't calculated. A light atom's force constants and own wavenumbers are with every other atom held, along its three principal axes, and aren't lines of a spectrum. Its quartiles are those of the wavenumbers among which its kinetic energy along that axis is shared once all atoms move. Inside the host's bands these are rough, since they rest mostly on the perfect crystal's force constants, and are no sharp lines. A small v is a vacancy.", "structure_in_r²SCAN": {"shape": "One B lies 0.45 Å from a 4-fold site of Si, with 3 C at 1.64 Å. A 4-fold site of C is empty, 2.33 Å from the B.", "point_group": "C3v", "atoms_Å": {"B#1": "0.000 0.000 0.000", "C#2": "0.763 0.759 1.235", "C#3": "-1.232 0.765 -0.765", "C#4": "0.765 -1.234 -0.762", "C#5": "0.811 -1.339 3.504", "C#6": "0.812 -3.498 1.343"}, "largest_force_left_eV/Å": 0.009}, "electrons_in_r²SCAN": {"net_spin_μB": 0, "least_gap_within_one_spin_at_the_k_point_eV": 2.52, "energies_of_other_net_spins_above_it_unrelaxed_eV": {"2 μB": 2.37}}, "top_of_the_host's_phonon_bands_in_r²SCAN": "965 cm⁻¹, from the force constants of a perfect cell of 216 sites. Those lack the long-range field of the longest longitudinal optical waves, which may lie higher, or in a gap. Without that field a gap among the optical bands can also close, and a mode in it then isn't listed.", "local_modes": [{"r²SCAN_wavenumber_cm⁻¹": 696, "degeneracy": 2, "split_in_this_cell_into_cm⁻¹": [696, 696], "lies": "in the gap between the host's phonon bands, from 644 to 743 cm⁻¹", "motion": "It's mostly a motion of other atoms, with under a tenth of its kinetic energy on B#1.", "shares_of_its_kinetic_energy": {"C#4": 0.19, "C#2": 0.18, "C#3": 0.14, "C#6": 0.06, "C#5": 0.05, "B#1": 0.05}, "isotopes_in_r²SCAN": [{"change": "¹⁰B in place of ¹¹B at B#1", "wavenumber_cm⁻¹": 698, "shift_cm⁻¹": 1.5}], "by_method_cm⁻¹": {"r²SCAN": 696, "HSE06": 701, "PBEsol": 687, "RPBE": 691}, "methods'_range_as_%_of_their_mean": 2.0}], "light_atoms_in_r²SCAN": [{"atom": "B#1", "neighbours_Å": {"C#2": 1.638, "C#3": 1.64, "C#4": 1.64}, "principal_axes": [{"axis": "0.41 0.41 0.81", "force_constant_eV/Å²": 22.6, "own_wavenumber_cm⁻¹": 748, "quartiles_cm⁻¹": [570, 740, 950]}, {"axis": "0.70 -0.71 0.00", "force_constant_eV/Å²": 22.5, "own_wavenumber_cm⁻¹": 746, "quartiles_cm⁻¹": [560, 740, 950]}, {"axis": "0.58 0.58 -0.58", "force_constant_eV/Å²": 14.8, "own_wavenumber_cm⁻¹": 605, "quartiles_cm⁻¹": [550, 600, 600]}]}], "bonds_by_method_Å": {"mean from B#1 to C#2, C#3 and C#4": {"r²SCAN": 1.639, "HSE06": 1.637, "PBEsol": 1.632, "RPBE": 1.633}}, "host_crystal": {"primitive_cell_Å": ["2.1783 -2.1783 0.0000", "-2.1783 0.0000 -2.1783", "2.1783 2.1783 0.0000"], "supercell_matrices": {"90 sites": [[1, 2, 4], [-1, 3, 1], [-4, -3, -2]]}}, "run_times": ["r²SCAN relaxation, force constants and local modes, in VASP, in the small cell (89 atoms): 1,803 s on 16 vCPUs (AMD EPYC).", "HSE06 relaxation and displacements, in VASP, in the small cell (89 atoms): 637 s on 16 vCPUs (AMD EPYC).", "PBEsol relaxation and displacements, in VASP, in the small cell (89 atoms): 201 s on 16 vCPUs (AMD EPYC).", "RPBE relaxation and displacements, in VASP, in the small cell (89 atoms): 175 s on 16 vCPUs (AMD EPYC).", "r²SCAN single point at another spin, in VASP, in the small cell (89 atoms): 119 s on 16 vCPUs (AMD EPYC)."]}